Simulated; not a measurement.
{"material": "Pnnm In₄Te₃(010) on F-43m AlSb(110)", "family": "junctions of semiconductors and insulators", "design": {"substrate": "AlSb", "film": "In4Te3", "fit": 1}, "method": "One abrupt interface between two stoichiometric slabs in vacuum, at 0 K, with the film strained to the substrate. Indices are on the axes of each space group's standard setting. Each crystal was relaxed beforehand in r²SCAN+rVV10 in VASP. The learned potential PET-MAD ranked its faces and endings, and with D3 chose the arrangement, and but for magnetic metals and some other magnets set the film's thinning and inner displacements and each slab's far face, which DFT holds as they are. r²SCAN+rVV10 in our DFT code (PAW, 480 eV, dipole correction) relaxed up to 6 Å on each side of the interface, and the same atoms of each slab alone, for up to three pairs of endings. The values are those of the pair with the highest work of separation less the cost of its two cuts, which is the potential's less what the bare slabs gain in DFT. Band edges are those of the unstrained bulk crystals in HSE06, plus any spin–orbit shift from r²SCAN in VASP, lined up by the atoms' potentials in each slab's middle, and followed to the interface along any field there.", "check_against_measurements": {"summary": "The valence offsets were compared with published measurements on 103 pairs, whatever face was measured, and the conduction offsets on 40, many of them derived from measured gaps. They were 0.91 and 0.93 eV off (root mean square). Half of the valence offsets were within 0.38 eV, but 19 missed by over 1 eV, and the worst by 3.9 eV. Sorted afterwards, those with a face that is said to be made neutral by a partly filled plane, or with a warning of a field, did no better than predicting no change, and those with a gap of over 6 eV were about 1.2 eV off. The work and the dipole are unchecked. About a fifth of the library was added after this comparison: most of its magnets, ordered alloys and semimetals, every crystal of over 24 atoms, and those with Pr, Nd or a noble gas.", "properties": {"valence offset": {"bar": "missed, with a mean error in a change of 0.92 eV, against a bar of 0.35 and 1.76 for predicting no change", "least_change_taken_as_resolved": "0.95 eV"}, "conduction offset": {"bar": "missed, with a mean error in a change of 0.70 eV, against a bar of 0.35 and 1.42 for predicting no change", "least_change_taken_as_resolved": "0.95 eV"}}}, "known_limit": "Our DFT code often warns that a k-mesh, which is shifted off Γ, lacks the crystal's symmetry. For 107 bulk crystals with that warning, the HSE06 gaps were within 0.1 eV of VASP's. Its effect on the slabs is untested.", "warnings": ["Only those faces of In₄Te₃ that have small cells were tried, so it may have one of lower energy.", "Nothing tests how far the two crystals would react in time, or whether this interface could be grown. Other faces, endings or oxygen contents can give very different values."], "substrate": {"formula": "AlSb", "space_group": "F-43m", "lattice_lengths_A": [6.165, 6.165, 6.165], "face": "(110)", "cells_in_the_ending": 1, "outer_planes_before_relaxing": "AlSb, AlSb at 2.2 Å", "on_the_relaxed_bare_face": "each element's outermost atom lies at a depth of 0.0 Å for Sb and 0.8 Å for Al", "hse06_gap_eV": 1.55, "r2scan_rvv10_gap_without_spin_orbit_coupling_eV": 1.45, "spin_orbit_coupling_included": true, "bare_ionisation_energy_eV": 5.07, "bare_electron_affinity_eV": 3.52}, "film": {"formula": "In4Te3", "space_group": "Pnnm", "lattice_lengths_A": [12.834, 15.778, 4.45], "face": "(010)", "cells_in_the_ending": 1, "outer_planes_before_relaxing": "InTe, In at 1.8 Å, Te at 2.7 Å", "on_the_relaxed_bare_face": "each element's outermost atom lies at a depth of 0.0 Å for Te and 0.3 Å for In", "note": "The lattice lengths are the unstrained crystal's, and the bare levels the strained film's.", "hse06_gap_eV": 0.47, "r2scan_rvv10_gap_without_spin_orbit_coupling_eV": 0.36, "spin_orbit_coupling_included": true, "bare_ionisation_energy_eV": 4.49, "bare_electron_affinity_eV": 4.03}, "fit": "1 cell of In₄Te₃(010) on 2 of AlSb(110), with [001] along [1-10], in 53.8 Å² and 86 atoms; the film is strained by −2.0% and −3.9% in the plane and +3.4% along its normal", "values": {"valence_offset_eV": 0.43, "conduction_offset_eV": -0.66, "work_of_separation_J_per_m2": 0.53, "shortest_distance_across_A": 2.63, "interface_dipole_eV": -0.15, "alignment": "straddling (type I), with the lower conduction edge in In₄Te₃ and the higher valence edge in In₄Te₃"}, "standard_errors": {}, "definitions": {"valence_offset_eV": "The film's valence edge less the substrate's.", "conduction_offset_eV": "The film's conduction edge less the substrate's.", "work_of_separation_J_per_m2": "The energy to part the interface into two relaxed slabs, with the film still strained.", "shortest_distance_across_A": "The shortest distance between an atom of the substrate and one of the film.", "interface_dipole_eV": "How far joining raises the film's levels against the substrate's, from where a common vacuum level puts them."}, "search": ["the learned potential PET-MAD, with D3's dispersion, relaxed 32 placings, and has a work of separation of 0.56 J/m² for this one", "AlSb ends, before relaxing and in one cell of its face, in AlSb, AlSb at 2.2 Å", "In₄Te₃ ends, before relaxing and in one cell of its face, in InTe, In at 1.8 Å, Te at 2.7 Å"], "other_endings": [], "bonding": "shortest distance across 2.63 Å (Te–Al, the film's atom first); contacts within 1.17 times their covalent radii and 0.7 Å of both atoms' shortest: Te–Al 1.9 per nm² at 2.63 Å, In–Sb 1.9 per nm² at 3.19 Å", "structure": {"cell_A": [[4.359, 0.0, 0.0], [0.0, 12.33, 0.0], [0.0, 0.0, 64.0]], "symbols": "Al Sb Al Sb Al Sb Al Sb Al Sb Al Sb Al Sb Al Sb Al Sb Al Sb Al Sb Al Sb Al Sb Al Sb Al Sb Al Sb Al Sb Al Sb Al Sb Al Sb Al Sb Al Sb Te In In Te In In Te Te In In Te Te In In In In Te Te In In Te Te In In Te Te In In In In Te Te In In Te Te In In Te In In Te", "substrate_atoms": 44, "positions_from_the_learned_potential_A": [[4.35, 0.49, 7.59], [2.18, 1.73, 6.78], [2.18, 3.06, 9.11], [0.0, 4.61, 9.25], [4.36, 0.02, 11.41], [2.18, 1.57, 11.37], [2.18, 3.08, 13.57], [0.0, 4.62, 13.57], [0.0, 0.0, 15.75], [2.18, 1.54, 15.75], [2.18, 3.08, 17.93], [0.0, 4.62, 17.93], [0.0, 0.0, 20.11], [2.18, 1.54, 20.11], [2.18, 3.08, 22.29], [0.0, 4.62, 22.29], [4.36, 0.09, 24.4], [2.18, 1.62, 24.53], [2.18, 3.01, 26.85], [0.0, 4.6, 26.69], [0.0, 0.25, 28.49], [2.18, 1.59, 29.16], [4.35, 6.65, 7.59], [2.18, 7.9, 6.78], [2.18, 9.22, 9.11], [0.0, 10.77, 9.25], [4.36, 6.19, 11.41], [2.18, 7.74, 11.37], [2.18, 9.25, 13.57], [0.0, 10.79, 13.57], [0.0, 6.17, 15.75], [2.18, 7.71, 15.75], [2.18, 9.25, 17.93], [0.0, 10.79, 17.93], [0.0, 6.17, 20.11], [2.18, 7.71, 20.11], [2.18, 9.25, 22.29], [0.0, 10.79, 22.29], [0.0, 6.11, 24.49], [2.18, 7.64, 24.41], [2.18, 9.26, 26.5], [0.01, 10.79, 26.5], [0.01, 6.34, 28.72], [2.18, 7.95, 28.81], [2.28, 11.77, 57.22], [2.28, 2.54, 56.9], [0.1, 11.77, 55.41], [0.1, 2.24, 54.49], [0.1, 10.48, 52.96], [2.28, 2.16, 52.51], [0.11, 5.67, 52.53], [2.28, 11.83, 51.56], [0.1, 8.2, 51.35], [2.29, 4.5, 51.0], [2.28, 8.46, 49.46], [0.1, 2.21, 49.12], [0.1, 11.46, 49.08], [2.28, 5.74, 48.51], [2.28, 2.27, 47.29], [0.1, 8.88, 46.71], [0.1, 5.79, 46.68], [2.28, 11.87, 46.33], [2.28, 3.69, 44.9], [0.1, 12.07, 44.44], [2.28, 8.51, 44.22], [0.1, 2.35, 43.4], [2.28, 5.9, 43.19], [0.1, 9.87, 42.72], [0.1, 5.71, 41.3], [2.28, 11.95, 40.94], [2.28, 2.71, 40.91], [0.1, 8.43, 40.35], [0.1, 11.9, 39.12], [2.28, 5.29, 38.54], [2.28, 8.38, 38.51], [0.1, 2.3, 38.18], [0.11, 10.63, 36.61], [2.27, 2.06, 36.3], [0.09, 5.84, 36.11], [2.29, 11.87, 35.12], [0.1, 8.43, 34.87], [2.27, 4.4, 34.82], [2.28, 8.48, 32.92], [2.25, 5.68, 32.39], [4.34, 9.93, 29.96], [0.06, 4.76, 30.82]], "relaxed_positions_A": [[4.35, 0.49, 7.59], [2.18, 1.73, 6.78], [2.18, 3.06, 9.11], [0.0, 4.61, 9.25], [4.36, 0.02, 11.41], [2.18, 1.57, 11.37], [2.18, 3.08, 13.57], [0.0, 4.62, 13.57], [0.0, 0.0, 15.75], [2.18, 1.54, 15.75], [2.18, 3.08, 17.93], [0.0, 4.62, 17.93], [0.0, 0.0, 20.11], [2.18, 1.54, 20.11], [2.18, 3.08, 22.29], [0.0, 4.62, 22.29], [4.36, 0.07, 24.42], [2.18, 1.6, 24.52], [2.18, 3.03, 26.83], [0.0, 4.62, 26.69], [0.01, 0.3, 28.43], [2.19, 1.62, 29.15], [4.35, 6.65, 7.59], [2.18, 7.9, 6.78], [2.18, 9.22, 9.11], [0.0, 10.77, 9.25], [4.36, 6.19, 11.41], [2.18, 7.74, 11.37], [2.18, 9.25, 13.57], [0.0, 10.79, 13.57], [0.0, 6.17, 15.75], [2.18, 7.71, 15.75], [2.18, 9.25, 17.93], [0.0, 10.79, 17.93], [0.0, 6.17, 20.11], [2.18, 7.71, 20.11], [2.18, 9.25, 22.29], [0.0, 10.79, 22.29], [0.0, 6.12, 24.48], [2.18, 7.67, 24.43], [2.19, 9.24, 26.57], [0.01, 10.77, 26.55], [0.0, 6.34, 28.74], [2.18, 7.94, 28.87], [2.28, 11.75, 57.23], [2.28, 2.52, 56.92], [0.1, 11.75, 55.43], [0.1, 2.22, 54.51], [0.1, 10.46, 52.97], [2.28, 2.14, 52.52], [0.11, 5.65, 52.54], [2.28, 11.81, 51.58], [0.1, 8.18, 51.36], [2.28, 4.49, 51.02], [2.28, 8.45, 49.48], [0.1, 2.2, 49.13], [0.1, 11.44, 49.09], [2.28, 5.72, 48.53], [2.28, 2.25, 47.3], [0.1, 8.86, 46.73], [0.1, 5.77, 46.7], [2.28, 11.86, 46.35], [2.28, 3.68, 44.92], [0.1, 12.05, 44.45], [2.28, 8.5, 44.23], [0.1, 2.33, 43.42], [2.27, 5.88, 43.21], [0.1, 9.86, 42.74], [0.09, 5.69, 41.31], [2.28, 11.93, 40.96], [2.28, 2.69, 40.93], [0.1, 8.42, 40.36], [0.1, 11.88, 39.13], [2.28, 5.28, 38.56], [2.28, 8.36, 38.53], [0.09, 2.28, 38.19], [0.11, 10.71, 36.57], [2.28, 2.05, 36.33], [0.09, 5.85, 36.12], [2.29, 11.93, 35.05], [0.09, 8.44, 34.92], [2.27, 4.39, 34.85], [2.28, 8.45, 32.91], [2.24, 5.64, 32.4], [4.28, 9.86, 30.32], [0.06, 4.73, 30.83]], "largest_force_eV_per_A": 0.041}, "run_times": ["structure search with the learned potential PET-MAD and D3 (86 atoms): 198 s on 16 vCPUs (AMD EPYC).", "r²SCAN+rVV10 potentials and edges of a bulk crystal in our DFT code, 2 runs (2 to 28 atoms): 8 to 22 s each on 16 vCPUs (AMD EPYC, Intel Xeon).", "HSE06 band edges of a bulk crystal in our DFT code (2 atoms): 15 s on 16 vCPUs (AMD EPYC).", "HSE06 band edges of a bulk crystal in our DFT code (28 atoms): 15 s on 60 vCPUs (AMD EPYC).", "r²SCAN+rVV10 relaxation of a slab in our DFT code, 3 runs (42 to 86 atoms): 34 to 754 s each on 16 vCPUs (Intel Xeon).", "r²SCAN+rVV10 single point of a slab in our DFT code, 3 runs (42 to 86 atoms): 47 to 106 s each on 16 vCPUs (AMD EPYC, Intel Xeon)."]}